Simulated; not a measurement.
{"formula": "Ta2O3(SeO3)2", "space_group": "P2_1/c", "property": "band gap", "method": {"name": "HSE06, without phonons or spin–orbit coupling, but for the values that name the coupling", "program": "dft"}, "notes": ["HSE06's band edges were sought on its k-mesh, at points where the ground state's bands lie at or near their edges, and where its own levels pointed to a narrower gap. So a place that symmetry doesn't fix is usually taken from those bands, and is only rough.", "The change that spin–orbit coupling makes to the gap is from HSE06 made self-consistent with it.", "Coordinates of k are in the reciprocal axes of the conventional cell."], "structure": {"cell": {"a": 7.194, "b": 7.455, "c": 14.436, "beta": 103.2}, "sites": [["Ta", "4e", 0.0529, 0.2032, 0.9317], ["Ta", "4e", 0.3712, 0.0035, 0.6011], ["Se", "4e", 0.1443, 0.6169, 0.8114], ["Se", "4e", 0.443, 0.0674, 0.8367], ["O", "2a", 0, 0, 0], ["O", "2d", 0.5, 0, 0.5], ["O", "4e", 0.0952, 0.5863, 0.6916], ["O", "4e", 0.1201, 0.0972, 0.3474], ["O", "4e", 0.1667, 0.6631, 0.0552], ["O", "4e", 0.2175, 0.1989, 0.5433], ["O", "4e", 0.2842, 0.0601, 0.9066], ["O", "4e", 0.2914, 0.0481, 0.726], ["O", "4e", 0.3861, 0.6433, 0.8283], ["O", "4e", 0.4833, 0.21, 0.3338]], "relaxed_in": "r²SCAN", "starting_structure": "a guess, made by putting other elements into another crystal's structure, and relaxing or resizing it with learned potentials"}, "values": {"band_gap_eV": 4.66, "gap_type": "indirect", "valence_top_at": "near k = (0.11, 0.42, −0.41)", "conduction_bottom_at": "near k = (0.39, 0.23, −0.61)", "least_direct_gap_eV": 4.71, "least_direct_gap_at": "near k = (0.43, 0.29, −0.65)", "band_gap_with_spin_orbit_eV": 4.58, "gap_type_with_spin_orbit": "indirect, but nearly direct", "least_direct_gap_with_spin_orbit_eV": 4.6}, "ground_state": {"method": "r²SCAN", "program": "dft", "energy_above_hull_meV_per_atom": 0, "band_gap_eV": 3.68, "band_gap_with_spin_orbit_eV": 3.58, "magnetic_order": "none"}, "notes_on_the_results": {"notes": ["At their nearest, the two edges' k-points lie 0.29 Å⁻¹ apart."], "on_the_method": {"known_error": "In our tests on 35 oxides of early transition metals to which it gave over 4 eV, HSE06's gap was always wider than the measured one, mostly an edge of absorption, by 1.0 eV on average."}}, "run_times": {"this_property": ["HSE06 single point with band energies, 2 runs (52 atoms): 71 s (9 k-points, bands at 4 k-points) and 1.8 min (12 k-points, bands at 9 k-points) on 32 vCPUs (Intel Xeon).", "HSE06+SOC single point with band energies (52 atoms, 9 k-points, bands at 4 k-points): 5.8 min on 32 vCPUs (AMD EPYC).", "Together these used 4.7 vCPU-hours."]}}